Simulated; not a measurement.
{"material": "amorphous As₃₆Ge₁₂Te₅₂", "family": "chalcogenide glasses", "design": {"Ge": 12, "As": 36, "Sb": 0, "Si": 0, "Ga": 0, "chalcogens": {"Te": 100}}, "nominal_atomic_percent": {"As": 36, "Ge": 12, "Te": 52.0}, "method": "One small cell of this glass, which a learned potential quenched from the melt. r²SCAN-D3 in the DFT code relaxed the atoms without spin, in a cell whose volume the potential had set, and HSE06 was run on the result. A gap lies between a cell's highest filled and lowest empty levels at Γ. The gap without tail states leaves about four orbitals per hundred atoms out of each band. The formation energy is from the elements' crystals, with no correction. The quench is many orders of magnitude faster than any real melt's, and the glass has no hydrogen or pores, so a deposited film may be denser or lighter. This composition may crystallise or unmix when it is really melted. In tests r²SCAN-D3 lowered the potential's resting cells by 20 to 75 meV/atom, so the potential's structures are approximate.", "check_against_measurements": "None of these values has been checked against measurements.", "atoms_in_the_cell": {"As": 28, "Ge": 9, "Te": 40}, "shows_crystalline_order": false, "formation_energy_ev_per_atom": 0.095, "r2scan_gap_ev": 0.648, "r2scan_gap_without_tail_states_ev": 1.016, "hse06_gap_ev": 0.954, "hse06_gap_without_tail_states_ev": 1.369, "relaxation": {"converged": true, "steps": 25, "energy_change_ev": -2.894, "largest_force_left_ev_per_angstrom": 0.051}, "structure_from_the_learned_potential": {"cubic_cell_side_angstrom": 13.591, "positions_angstrom": {"As": [[10.548, 8.307, 2.895], [5.628, 8.562, 12.829], [3.985, 1.908, 11.863], [4.319, 0.307, 4.372], [9.814, 9.948, 6.62], [12.984, 4.475, 1.399], [12.887, 11.492, 4.053], [11.996, 12.149, 8.004], [11.688, 0.984, 8.346], [5.193, 11.922, 12.477], [8.856, 3.719, 12.338], [8.15, 2.062, 8.556], [6.514, 1.049, 5.334], [0.078, 8.079, 9.632], [7.318, 5.799, 6.583], [7.375, 12.398, 13.554], [12.451, 8.213, 13.224], [12.558, 0.203, 1.115], [5.477, 0.16, 10.828], [6.883, 9.669, 10.925], [7.695, 0.647, 11.875], [3.67, 10.63, 5.617], [8.718, 10.788, 12.19], [10.268, 13.246, 2.052], [8.324, 7.854, 9.895], [9.756, 5.275, 6.541], [5.07, 11.59, 3.828], [3.014, 2.402, 9.603]], "Ge": [[8.511, 4.119, 9.918], [12.465, 9.021, 4.266], [5.686, 7.479, 3.133], [1.805, 7.557, 11.339], [6.729, 6.376, 12.63], [12.067, 1.962, 4.649], [3.858, 12.999, 0.65], [11.66, 2.471, 0.832], [0.893, 5.737, 4.543]], "Te": [[1.319, 9.209, 13.263], [8.784, 9.755, 4.153], [3.858, 8.223, 9.869], [0.469, 11.834, 6.361], [1.876, 9.937, 8.859], [3.342, 4.793, 7.159], [13.231, 13.281, 10.12], [5.041, 1.265, 2.029], [9.407, 2.688, 6.271], [13.463, 2.224, 6.91], [11.749, 9.296, 10.926], [10.638, 5.33, 9.009], [1.988, 0.419, 12.758], [6.438, 5.811, 9.994], [10.698, 12.888, 4.668], [9.413, 2.161, 2.105], [5.776, 2.418, 7.493], [11.247, 10.059, 1.088], [0.949, 6.256, 7.084], [0.812, 3.687, 10.267], [4.978, 11.626, 7.718], [4.55, 8.163, 5.445], [2.244, 13.534, 8.951], [7.68, 8.411, 7.395], [1.666, 3.153, 1.629], [12.081, 4.811, 3.851], [7.434, 5.679, 3.933], [9.116, 12.621, 10.355], [5.652, 4.574, 0.541], [9.312, 6.254, 12.998], [3.827, 6.378, 1.598], [11.252, 2.784, 11.887], [1.988, 5.135, 12.296], [3.1, 11.031, 2.156], [2.855, 3.985, 4.499], [11.841, 8.235, 6.671], [6.955, 9.146, 1.464], [1.084, 8.008, 3.285], [7.322, 12.377, 6.463], [0.612, 0.827, 3.102]]}}, "structure_relaxed_by_dft": {"cubic_cell_side_angstrom": 13.591, "positions_angstrom": {"As": [[11.223, 8.34, 2.449], [5.623, 8.63, 12.495], [4.003, 1.987, 12.404], [4.161, 0.096, 4.616], [9.703, 9.394, 6.098], [12.678, 4.681, 1.336], [13.178, 11.547, 4.284], [11.317, 12.35, 7.519], [11.799, 1.099, 8.27], [5.385, 12.009, 12.612], [8.648, 3.222, 12.124], [8.167, 1.889, 8.339], [6.417, 0.881, 5.34], [13.52, 7.84, 9.563], [7.132, 5.718, 6.772], [7.473, 11.831, 0.326], [12.731, 8.846, 12.976], [12.441, 0.399, 0.883], [5.67, 0.487, 11.249], [7.142, 9.666, 10.803], [7.852, 0.865, 12.38], [3.649, 10.459, 5.89], [8.901, 10.764, 12.2], [10.268, 13.304, 1.758], [8.705, 7.782, 10.142], [9.571, 5.269, 6.472], [4.957, 11.408, 3.997], [3.321, 2.863, 10.141]], "Ge": [[8.496, 3.892, 9.764], [12.73, 9.06, 4.258], [5.731, 7.572, 3.796], [1.83, 7.787, 11.225], [6.883, 6.529, 12.633], [11.836, 1.894, 4.524], [3.907, 12.827, 0.824], [11.413, 2.622, 0.8], [0.794, 5.691, 4.66]], "Te": [[1.505, 9.895, 12.695], [8.965, 8.695, 3.675], [3.731, 7.845, 9.481], [0.191, 11.791, 6.871], [1.639, 9.518, 8.389], [3.3, 4.603, 7.086], [0.047, 0.125, 9.999], [4.79, 1.213, 2.292], [9.219, 2.697, 6.06], [13.523, 1.925, 6.55], [11.678, 9.48, 10.584], [10.621, 5.091, 8.863], [2.14, 0.216, 12.82], [6.633, 5.816, 9.986], [10.802, 12.63, 4.782], [9.184, 2.181, 2.061], [5.658, 2.128, 7.525], [11.831, 10.555, 1.141], [0.73, 5.656, 7.272], [1.0, 3.897, 10.773], [5.143, 11.49, 7.795], [4.095, 7.829, 6.014], [2.501, 0.685, 8.905], [7.363, 8.379, 6.949], [1.344, 3.344, 1.46], [11.983, 4.962, 3.851], [6.762, 5.116, 4.244], [9.136, 12.936, 10.664], [6.08, 4.903, 0.87], [9.431, 6.942, 12.567], [4.087, 6.623, 1.743], [11.161, 2.753, 11.796], [2.091, 5.582, 12.673], [2.924, 10.98, 2.373], [2.616, 3.832, 4.407], [11.947, 8.11, 6.58], [6.638, 9.497, 1.179], [1.341, 7.948, 3.371], [7.37, 12.205, 6.376], [0.484, 1.072, 2.892]]}}, "run_times": ["a learned potential's quench at 0.5 K/ps in LAMMPS, 4 melts to a run, 4 runs (400 atoms): 4,924 to 5,473 s each on 4 vCPUs (AMD EPYC, Intel Xeon).", "a learned potential's quench of 6 small cells in LAMMPS (83 atoms): 211 s on 4 vCPUs (AMD EPYC).", "r²SCAN-D3 relaxation, 6 runs (77 to 83 atoms): 153 to 334 s each on 16 vCPUs (AMD EPYC, Intel Xeon).", "r²SCAN-D3 single point, 6 runs (77 to 83 atoms): 8 to 27 s each on 16 vCPUs (AMD EPYC, Intel Xeon).", "HSE06 single point, 6 runs (77 to 83 atoms): 36 to 76 s each on 16 vCPUs (AMD EPYC, Intel Xeon)."]}